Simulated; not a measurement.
{"series": "Interstitials diffusing along the coincidence interface of B20 CoSi(001) with Ti-terminated TiN(111)", "what_changes": "the moving element", "about": "These values are gathered from the members' own records, and the series may have further members that aren't given here. A pair of members is compared in the methods that have both. The methods disagree on it if two put it in opposite orders, each by more than any stated margin, and it's otherwise too close to tell if one is within that margin. Signs are counted likewise. A percentage is null where the mean size is within the margin. Agreement between methods doesn't show that they're right.", "quantities": [{"quantity": "migration barrier in the easiest direction, in eV", "methods_and_checks": ["r²SCAN forms and saddles in the DFT code, from a learned potential's search, with the other methods as single points on those structures, scaled to their own lattices. They're at 0 K, with one defect in a small periodic cell. Each migration barrier counts from the lowest state in its own cell, so an interface that binds the mover can have a higher one than the crystal and still carry more. A migration barrier leaves out the cost of forming the defect. Antisites weren't sought beside a guest, while one of the host's own defects stands for any small group that was found with that atom less or more. Guests weren't tried inside the liner or cap. This sort missed its lab check, of activation energies along wires' interfaces. Differences between liners or caps were off by 0.39 eV, or 128% of their measured size. Real liners and caps are often amorphous, and ours are crystals."], "members": [{"member": "H as an interstitial", "note": "For H as an interstitial, at the interface: in r²SCAN, the cell without the defect is magnetic, which may be an artefact. For H as an interstitial, at the interface: the final single point at its lowest form is magnetic, which lowers it by 0.21 eV in r²SCAN, and it wasn't relaxed in that state. For H as an interstitial, at the interface: the final single point at its highest point along [100] is magnetic, which lowers it by 0.19 eV in r²SCAN, and it wasn't relaxed in that state. r²SCAN gives CoSi moments here that are probably that functional's error, and which have moved its values at such interfaces by up to about 30%. So the other methods are the better guide.", "r²SCAN": 0.87, "PBEsol": 0.76, "RPBE": 0.77}, {"member": "C as an interstitial", "note": "For C as an interstitial, at the interface: in r²SCAN, the cell without the defect is magnetic, which may be an artefact. For C as an interstitial, at the interface: the final single point at its lowest form is magnetic, which lowers it by 0.18 eV in r²SCAN, and it wasn't relaxed in that state. For C as an interstitial, at the interface: the final single point at its highest point along [100] is magnetic, which lowers it by 0.18 eV in r²SCAN, and it wasn't relaxed in that state. r²SCAN gives CoSi moments here that are probably that functional's error, and which have moved its values at such interfaces by up to about 30%. So the other methods are the better guide.", "r²SCAN": 1.78, "PBEsol": 1.79, "RPBE": 1.6}, {"member": "N as an interstitial", "note": "For N as an interstitial, at the interface: in r²SCAN, the cell without the defect is magnetic, which may be an artefact. For N as an interstitial, at the interface: the final single point at its lowest form is magnetic, which lowers it by 0.18 eV in r²SCAN, and it wasn't relaxed in that state. For N as an interstitial, at the interface: the final single point at its highest point along [100] is magnetic, which lowers it by 0.16 eV in r²SCAN, and it wasn't relaxed in that state. r²SCAN gives CoSi moments here that are probably that functional's error, and which have moved its values at such interfaces by up to about 30%. So the other methods are the better guide.", "r²SCAN": 1.56, "PBEsol": 1.49, "RPBE": 1.39}, {"member": "O as an interstitial", "note": "For O as an interstitial, at the interface: in r²SCAN, the cell without the defect is magnetic, which may be an artefact. For O as an interstitial, at the interface: the final single point at its lowest form is magnetic, which lowers it by 0.25 eV in r²SCAN, and it wasn't relaxed in that state. For O as an interstitial, at the interface: the final single point at its highest point along [100] is magnetic, which lowers it by 0.23 eV in r²SCAN, and it wasn't relaxed in that state. r²SCAN gives CoSi moments here that are probably that functional's error, and which have moved its values at such interfaces by up to about 30%. So the other methods are the better guide.", "r²SCAN": 1.82, "PBEsol": 1.58, "RPBE": 1.56}, {"member": "the Si interstitial", "note": "In the perfect crystal its lowest form is Si on Co and what that has displaced, which in r²SCAN is 0.55 eV under the lowest listed one with no antisite. For the Si interstitial, at the interface: in r²SCAN, the cell without the defect is magnetic, which may be an artefact. For the Si interstitial, at the interface: the final single point at its lowest form is magnetic, which lowers it by 0.21 eV in r²SCAN, and it wasn't relaxed in that state. For the Si interstitial, at the interface: the final single point at its highest point along [100] is magnetic, which lowers it by 0.16 eV in r²SCAN, and it wasn't relaxed in that state. r²SCAN gives CoSi moments here that are probably that functional's error, and which have moved its values at such interfaces by up to about 30%. So the other methods are the better guide.", "r²SCAN": 1.95, "PBEsol": 1.74, "RPBE": 1.64}, {"member": "the Co interstitial", "note": "At the interface its lowest form is Co on Si and what that has displaced, which in r²SCAN is 0.25 eV under the lowest listed one with no antisite. For the Co interstitial, at the interface: its lowest form has an atom on another element's site, and might come apart. For the Co interstitial, at the interface: in r²SCAN, the cell without the defect is magnetic, which may be an artefact. For the Co interstitial, at the interface: the final single point at its lowest form is magnetic, which lowers it by 0.36 eV in r²SCAN, and it wasn't relaxed in that state. For the Co interstitial, at the interface: the final single point at its highest point along [100] is magnetic, which lowers it by 0.30 eV in r²SCAN, and it wasn't relaxed in that state. r²SCAN gives CoSi moments here that are probably that functional's error, and which have moved its values at such interfaces by up to about 30%. So the other methods are the better guide.", "r²SCAN": 1.89, "PBEsol": 1.78, "RPBE": 1.63}], "agreement": {"margin": 0.05, "all methods": {"on_each_member's_sign": {"agree": 6, "disagree": 0}, "on_each_pair's_order": {"agree": 11, "disagree": 0, "too_close_to_tell": 4}}, "PBEsol against r²SCAN": {"on_each_member's_sign": {"agree": 6, "disagree": 0}, "on_each_pair's_order": {"agree": 11, "disagree": 0, "too_close_to_tell": 4}, "mean_difference": -0.122, "mean_absolute_difference_as_percent_of_the_mean_size": 7.6, "mean_absolute_difference_in_changes_between_members_as_percent_of_their_mean_size": 26.0}, "RPBE against r²SCAN": {"on_each_member's_sign": {"agree": 6, "disagree": 0}, "on_each_pair's_order": {"agree": 11, "disagree": 0, "too_close_to_tell": 4}, "mean_difference": -0.213, "mean_absolute_difference_as_percent_of_the_mean_size": 13.0, "mean_absolute_difference_in_changes_between_members_as_percent_of_their_mean_size": 21.8}}}, {"quantity": "segregation energy of the lowest state, in eV (negative where it's bound)", "methods_and_checks": [{"for": ["H as an interstitial", "C as an interstitial", "N as an interstitial", "O as an interstitial"], "about": "r²SCAN forms and saddles in the DFT code, from a learned potential's search, with the other methods as single points on those structures, scaled to their own lattices. They're at 0 K, with one defect in a small periodic cell. Each migration barrier counts from the lowest state in its own cell, so an interface that binds the mover can have a higher one than the crystal and still carry more. A migration barrier leaves out the cost of forming the defect. Antisites weren't sought beside a guest, while one of the host's own defects stands for any small group that was found with that atom less or more. Guests weren't tried inside the liner or cap. This sort missed its lab check, of activation energies along wires' interfaces. Differences between liners or caps were off by 0.39 eV, or 128% of their measured size. Real liners and caps are often amorphous, and ours are crystals."}, {"for": ["the Si interstitial", "the Co interstitial"], "about": "r²SCAN forms and saddles in the DFT code, from a learned potential's search, with the other methods as single points on those structures, scaled to their own lattices. They're at 0 K, with one defect in a small periodic cell. Each migration barrier counts from the lowest state in its own cell, so an interface that binds the mover can have a higher one than the crystal and still carry more. A migration barrier leaves out the cost of forming the defect. Antisites weren't sought beside a guest, while one of the host's own defects stands for any small group that was found with that atom less or more. Guests weren't tried inside the liner or cap. This sort missed its lab check, of activation energies along wires' interfaces. Differences between liners or caps were off by 0.39 eV, or 128% of their measured size. Real liners and caps are often amorphous, and ours are crystals. The perfect crystal's energy, from which a segregation energy counts, is corrected to a cell of 432 sites, by r²SCAN's change there, in every method. "}], "members": [{"member": "H as an interstitial", "note": "For H as an interstitial, at the interface: in r²SCAN, the cell without the defect is magnetic, which may be an artefact. For H as an interstitial, at the interface: the final single point at its lowest form is magnetic, which lowers it by 0.21 eV in r²SCAN, and it wasn't relaxed in that state. For H as an interstitial, at the interface: the final single point at its highest point along [100] is magnetic, which lowers it by 0.19 eV in r²SCAN, and it wasn't relaxed in that state. r²SCAN gives CoSi moments here that are probably that functional's error, and which have moved its values at such interfaces by up to about 30%. So the other methods are the better guide.", "r²SCAN": -1.19, "PBEsol": -1.05, "RPBE": -1.08}, {"member": "C as an interstitial", "note": "For C as an interstitial, at the interface: in r²SCAN, the cell without the defect is magnetic, which may be an artefact. For C as an interstitial, at the interface: the final single point at its lowest form is magnetic, which lowers it by 0.18 eV in r²SCAN, and it wasn't relaxed in that state. For C as an interstitial, at the interface: the final single point at its highest point along [100] is magnetic, which lowers it by 0.18 eV in r²SCAN, and it wasn't relaxed in that state. r²SCAN gives CoSi moments here that are probably that functional's error, and which have moved its values at such interfaces by up to about 30%. So the other methods are the better guide.", "r²SCAN": -4.05, "PBEsol": -3.9, "RPBE": -3.65}, {"member": "N as an interstitial", "note": "For N as an interstitial, at the interface: in r²SCAN, the cell without the defect is magnetic, which may be an artefact. For N as an interstitial, at the interface: the final single point at its lowest form is magnetic, which lowers it by 0.18 eV in r²SCAN, and it wasn't relaxed in that state. For N as an interstitial, at the interface: the final single point at its highest point along [100] is magnetic, which lowers it by 0.16 eV in r²SCAN, and it wasn't relaxed in that state. r²SCAN gives CoSi moments here that are probably that functional's error, and which have moved its values at such interfaces by up to about 30%. So the other methods are the better guide.", "r²SCAN": -3.7, "PBEsol": -3.71, "RPBE": -3.43}, {"member": "O as an interstitial", "note": "For O as an interstitial, at the interface: in r²SCAN, the cell without the defect is magnetic, which may be an artefact. For O as an interstitial, at the interface: the final single point at its lowest form is magnetic, which lowers it by 0.25 eV in r²SCAN, and it wasn't relaxed in that state. For O as an interstitial, at the interface: the final single point at its highest point along [100] is magnetic, which lowers it by 0.23 eV in r²SCAN, and it wasn't relaxed in that state. For O as an interstitial, in the perfect crystal: the final single point at its lowest form is magnetic, which lowers it by 0.09 eV in r²SCAN, and it wasn't relaxed in that state. r²SCAN gives CoSi moments here that are probably that functional's error, and which have moved its values at such interfaces by up to about 30%. So the other methods are the better guide.", "r²SCAN": -4.01, "PBEsol": -3.98, "RPBE": -3.76}, {"member": "the Si interstitial", "note": "In the perfect crystal its lowest form is Si on Co and what that has displaced, which in r²SCAN is 0.55 eV under the lowest listed one with no antisite. For the Si interstitial, at the interface: in r²SCAN, the cell without the defect is magnetic, which may be an artefact. For the Si interstitial, at the interface: the final single point at its lowest form is magnetic, which lowers it by 0.21 eV in r²SCAN, and it wasn't relaxed in that state. For the Si interstitial, at the interface: the final single point at its highest point along [100] is magnetic, which lowers it by 0.16 eV in r²SCAN, and it wasn't relaxed in that state. For the Si interstitial, in the perfect crystal: its lowest form has an atom on another element's site, and might come apart. r²SCAN gives CoSi moments here that are probably that functional's error, and which have moved its values at such interfaces by up to about 30%. So the other methods are the better guide.", "r²SCAN": -4.29, "PBEsol": -4.33, "RPBE": -3.98}, {"member": "the Co interstitial", "note": "At the interface its lowest form is Co on Si and what that has displaced, which in r²SCAN is 0.25 eV under the lowest listed one with no antisite. For the Co interstitial, at the interface: its lowest form has an atom on another element's site, and might come apart. For the Co interstitial, at the interface: in r²SCAN, the cell without the defect is magnetic, which may be an artefact. For the Co interstitial, at the interface: the final single point at its lowest form is magnetic, which lowers it by 0.36 eV in r²SCAN, and it wasn't relaxed in that state. For the Co interstitial, at the interface: the final single point at its highest point along [100] is magnetic, which lowers it by 0.30 eV in r²SCAN, and it wasn't relaxed in that state. For the Co interstitial, in the perfect crystal: the final single point at its lowest form is magnetic, which lowers it by 0.38 eV in r²SCAN, 0.07 eV in PBEsol and 0.11 eV in RPBE, and it wasn't relaxed in that state. For the Co interstitial, in the perfect crystal: the final single point at its highest point in any direction is magnetic, which lowers it by 0.29 eV in r²SCAN and 0.08 eV in RPBE, and it wasn't relaxed in that state. r²SCAN gives CoSi moments here that are probably that functional's error, and which have moved its values at such interfaces by up to about 30%. So the other methods are the better guide. In the perfect crystal's larger cell, r²SCAN's final single point has forces of up to 0.58 eV/Å, so that form may lie somewhat lower.", "r²SCAN": -3.06, "PBEsol": -3.18, "RPBE": -2.87}], "agreement": {"margin": 0.05, "all methods": {"on_each_member's_sign": {"agree": 6, "disagree": 0}, "on_each_pair's_order": {"agree": 14, "disagree": 0, "too_close_to_tell": 1}}, "PBEsol against r²SCAN": {"on_each_member's_sign": {"agree": 6, "disagree": 0}, "on_each_pair's_order": {"agree": 14, "disagree": 0, "too_close_to_tell": 1}, "mean_difference": 0.025, "mean_absolute_difference_as_percent_of_the_mean_size": 2.4, "mean_absolute_difference_in_changes_between_members_as_percent_of_their_mean_size": 10.3}, "RPBE against r²SCAN": {"on_each_member's_sign": {"agree": 6, "disagree": 0}, "on_each_pair's_order": {"agree": 14, "disagree": 0, "too_close_to_tell": 1}, "mean_difference": 0.255, "mean_absolute_difference_as_percent_of_the_mean_size": 7.5, "mean_absolute_difference_in_changes_between_members_as_percent_of_their_mean_size": 9.7}}}, {"quantity": "migration barrier in the easiest direction less the perfect crystal's, in eV", "methods_and_checks": ["r²SCAN forms and saddles in the DFT code, from a learned potential's search, with the other methods as single points on those structures, scaled to their own lattices. They're at 0 K, with one defect in a small periodic cell. Each migration barrier counts from the lowest state in its own cell, so an interface that binds the mover can have a higher one than the crystal and still carry more. A migration barrier leaves out the cost of forming the defect. Antisites weren't sought beside a guest, while one of the host's own defects stands for any small group that was found with that atom less or more. Guests weren't tried inside the liner or cap. This sort missed its lab check, of activation energies along wires' interfaces. Differences between liners or caps were off by 0.39 eV, or 128% of their measured size. Real liners and caps are often amorphous, and ours are crystals."], "members": [{"member": "H as an interstitial", "note": "For H as an interstitial, at the interface: in r²SCAN, the cell without the defect is magnetic, which may be an artefact. For H as an interstitial, at the interface: the final single point at its lowest form is magnetic, which lowers it by 0.21 eV in r²SCAN, and it wasn't relaxed in that state. For H as an interstitial, at the interface: the final single point at its highest point along [100] is magnetic, which lowers it by 0.19 eV in r²SCAN, and it wasn't relaxed in that state. r²SCAN gives CoSi moments here that are probably that functional's error, and which have moved its values at such interfaces by up to about 30%. So the other methods are the better guide.", "r²SCAN": -0.08, "PBEsol": -0.22, "RPBE": -0.08}, {"member": "C as an interstitial", "note": "For C as an interstitial, at the interface: in r²SCAN, the cell without the defect is magnetic, which may be an artefact. For C as an interstitial, at the interface: the final single point at its lowest form is magnetic, which lowers it by 0.18 eV in r²SCAN, and it wasn't relaxed in that state. For C as an interstitial, at the interface: the final single point at its highest point along [100] is magnetic, which lowers it by 0.18 eV in r²SCAN, and it wasn't relaxed in that state. r²SCAN gives CoSi moments here that are probably that functional's error, and which have moved its values at such interfaces by up to about 30%. So the other methods are the better guide.", "r²SCAN": 1.17, "PBEsol": 1.19, "RPBE": 1.1}, {"member": "N as an interstitial", "note": "For N as an interstitial, at the interface: in r²SCAN, the cell without the defect is magnetic, which may be an artefact. For N as an interstitial, at the interface: the final single point at its lowest form is magnetic, which lowers it by 0.18 eV in r²SCAN, and it wasn't relaxed in that state. For N as an interstitial, at the interface: the final single point at its highest point along [100] is magnetic, which lowers it by 0.16 eV in r²SCAN, and it wasn't relaxed in that state. r²SCAN gives CoSi moments here that are probably that functional's error, and which have moved its values at such interfaces by up to about 30%. So the other methods are the better guide.", "r²SCAN": 0.47, "PBEsol": 0.51, "RPBE": 0.46}, {"member": "O as an interstitial", "note": "For O as an interstitial, at the interface: in r²SCAN, the cell without the defect is magnetic, which may be an artefact. For O as an interstitial, at the interface: the final single point at its lowest form is magnetic, which lowers it by 0.25 eV in r²SCAN, and it wasn't relaxed in that state. For O as an interstitial, at the interface: the final single point at its highest point along [100] is magnetic, which lowers it by 0.23 eV in r²SCAN, and it wasn't relaxed in that state. For O as an interstitial, in the perfect crystal: the final single point at its lowest form is magnetic, which lowers it by 0.09 eV in r²SCAN, and it wasn't relaxed in that state. r²SCAN gives CoSi moments here that are probably that functional's error, and which have moved its values at such interfaces by up to about 30%. So the other methods are the better guide.", "r²SCAN": 0.71, "PBEsol": 0.61, "RPBE": 0.63}, {"member": "the Si interstitial", "note": "In the perfect crystal its lowest form is Si on Co and what that has displaced, which in r²SCAN is 0.55 eV under the lowest listed one with no antisite. For the Si interstitial, at the interface: in r²SCAN, the cell without the defect is magnetic, which may be an artefact. For the Si interstitial, at the interface: the final single point at its lowest form is magnetic, which lowers it by 0.21 eV in r²SCAN, and it wasn't relaxed in that state. For the Si interstitial, at the interface: the final single point at its highest point along [100] is magnetic, which lowers it by 0.16 eV in r²SCAN, and it wasn't relaxed in that state. For the Si interstitial, in the perfect crystal: its lowest form has an atom on another element's site, and might come apart. r²SCAN gives CoSi moments here that are probably that functional's error, and which have moved its values at such interfaces by up to about 30%. So the other methods are the better guide.", "r²SCAN": 1.15, "PBEsol": 0.97, "RPBE": 0.95}, {"member": "the Co interstitial", "note": "At the interface its lowest form is Co on Si and what that has displaced, which in r²SCAN is 0.25 eV under the lowest listed one with no antisite. For the Co interstitial, at the interface: its lowest form has an atom on another element's site, and might come apart. For the Co interstitial, at the interface: in r²SCAN, the cell without the defect is magnetic, which may be an artefact. For the Co interstitial, at the interface: the final single point at its lowest form is magnetic, which lowers it by 0.36 eV in r²SCAN, and it wasn't relaxed in that state. For the Co interstitial, at the interface: the final single point at its highest point along [100] is magnetic, which lowers it by 0.30 eV in r²SCAN, and it wasn't relaxed in that state. For the Co interstitial, in the perfect crystal: the final single point at its lowest form is magnetic, which lowers it by 0.38 eV in r²SCAN, 0.07 eV in PBEsol and 0.11 eV in RPBE, and it wasn't relaxed in that state. For the Co interstitial, in the perfect crystal: the final single point at its highest point in any direction is magnetic, which lowers it by 0.29 eV in r²SCAN and 0.08 eV in RPBE, and it wasn't relaxed in that state. r²SCAN gives CoSi moments here that are probably that functional's error, and which have moved its values at such interfaces by up to about 30%. So the other methods are the better guide. In the perfect crystal's larger cell, r²SCAN's final single point has forces of up to 0.58 eV/Å, so that form may lie somewhat lower.", "r²SCAN": 0.49, "PBEsol": 0.49, "RPBE": 0.41}], "agreement": {"margin": 0.05, "all methods": {"on_each_member's_sign": {"agree": 6, "disagree": 0}, "on_each_pair's_order": {"agree": 13, "disagree": 0, "too_close_to_tell": 2}}, "PBEsol against r²SCAN": {"on_each_member's_sign": {"agree": 6, "disagree": 0}, "on_each_pair's_order": {"agree": 13, "disagree": 0, "too_close_to_tell": 2}, "mean_difference": -0.06, "mean_absolute_difference_as_percent_of_the_mean_size": 11.8, "mean_absolute_difference_in_changes_between_members_as_percent_of_their_mean_size": 19.7}, "RPBE against r²SCAN": {"on_each_member's_sign": {"agree": 6, "disagree": 0}, "on_each_pair's_order": {"agree": 13, "disagree": 0, "too_close_to_tell": 2}, "mean_difference": -0.0733, "mean_absolute_difference_as_percent_of_the_mean_size": 10.8, "mean_absolute_difference_in_changes_between_members_as_percent_of_their_mean_size": 14.3}}}, {"quantity": "activation energy of that mover's dilute flux in the easiest direction less the perfect crystal's, in eV (with the segregation energy counted)", "methods_and_checks": [{"for": ["H as an interstitial", "C as an interstitial", "N as an interstitial", "O as an interstitial"], "about": "r²SCAN forms and saddles in the DFT code, from a learned potential's search, with the other methods as single points on those structures, scaled to their own lattices. They're at 0 K, with one defect in a small periodic cell. Each migration barrier counts from the lowest state in its own cell, so an interface that binds the mover can have a higher one than the crystal and still carry more. A migration barrier leaves out the cost of forming the defect. Antisites weren't sought beside a guest, while one of the host's own defects stands for any small group that was found with that atom less or more. Guests weren't tried inside the liner or cap. This sort missed its lab check, of activation energies along wires' interfaces. Differences between liners or caps were off by 0.39 eV, or 128% of their measured size. Real liners and caps are often amorphous, and ours are crystals."}, {"for": ["the Si interstitial", "the Co interstitial"], "about": "r²SCAN forms and saddles in the DFT code, from a learned potential's search, with the other methods as single points on those structures, scaled to their own lattices. They're at 0 K, with one defect in a small periodic cell. Each migration barrier counts from the lowest state in its own cell, so an interface that binds the mover can have a higher one than the crystal and still carry more. A migration barrier leaves out the cost of forming the defect. Antisites weren't sought beside a guest, while one of the host's own defects stands for any small group that was found with that atom less or more. Guests weren't tried inside the liner or cap. This sort missed its lab check, of activation energies along wires' interfaces. Differences between liners or caps were off by 0.39 eV, or 128% of their measured size. Real liners and caps are often amorphous, and ours are crystals. The perfect crystal's energy, from which a segregation energy counts, is corrected to a cell of 432 sites, by r²SCAN's change there, in every method. "}], "members": [{"member": "H as an interstitial", "note": "For H as an interstitial, at the interface: in r²SCAN, the cell without the defect is magnetic, which may be an artefact. For H as an interstitial, at the interface: the final single point at its lowest form is magnetic, which lowers it by 0.21 eV in r²SCAN, and it wasn't relaxed in that state. For H as an interstitial, at the interface: the final single point at its highest point along [100] is magnetic, which lowers it by 0.19 eV in r²SCAN, and it wasn't relaxed in that state. r²SCAN gives CoSi moments here that are probably that functional's error, and which have moved its values at such interfaces by up to about 30%. So the other methods are the better guide.", "r²SCAN": -1.27, "PBEsol": -1.27, "RPBE": -1.17}, {"member": "C as an interstitial", "note": "For C as an interstitial, at the interface: in r²SCAN, the cell without the defect is magnetic, which may be an artefact. For C as an interstitial, at the interface: the final single point at its lowest form is magnetic, which lowers it by 0.18 eV in r²SCAN, and it wasn't relaxed in that state. For C as an interstitial, at the interface: the final single point at its highest point along [100] is magnetic, which lowers it by 0.18 eV in r²SCAN, and it wasn't relaxed in that state. r²SCAN gives CoSi moments here that are probably that functional's error, and which have moved its values at such interfaces by up to about 30%. So the other methods are the better guide.", "r²SCAN": -2.88, "PBEsol": -2.71, "RPBE": -2.55}, {"member": "N as an interstitial", "note": "For N as an interstitial, at the interface: in r²SCAN, the cell without the defect is magnetic, which may be an artefact. For N as an interstitial, at the interface: the final single point at its lowest form is magnetic, which lowers it by 0.18 eV in r²SCAN, and it wasn't relaxed in that state. For N as an interstitial, at the interface: the final single point at its highest point along [100] is magnetic, which lowers it by 0.16 eV in r²SCAN, and it wasn't relaxed in that state. r²SCAN gives CoSi moments here that are probably that functional's error, and which have moved its values at such interfaces by up to about 30%. So the other methods are the better guide.", "r²SCAN": -3.23, "PBEsol": -3.2, "RPBE": -2.97}, {"member": "O as an interstitial", "note": "For O as an interstitial, at the interface: in r²SCAN, the cell without the defect is magnetic, which may be an artefact. For O as an interstitial, at the interface: the final single point at its lowest form is magnetic, which lowers it by 0.25 eV in r²SCAN, and it wasn't relaxed in that state. For O as an interstitial, at the interface: the final single point at its highest point along [100] is magnetic, which lowers it by 0.23 eV in r²SCAN, and it wasn't relaxed in that state. For O as an interstitial, in the perfect crystal: the final single point at its lowest form is magnetic, which lowers it by 0.09 eV in r²SCAN, and it wasn't relaxed in that state. r²SCAN gives CoSi moments here that are probably that functional's error, and which have moved its values at such interfaces by up to about 30%. So the other methods are the better guide.", "r²SCAN": -3.3, "PBEsol": -3.37, "RPBE": -3.13}, {"member": "the Si interstitial", "note": "In the perfect crystal its lowest form is Si on Co and what that has displaced, which in r²SCAN is 0.55 eV under the lowest listed one with no antisite. For the Si interstitial, at the interface: in r²SCAN, the cell without the defect is magnetic, which may be an artefact. For the Si interstitial, at the interface: the final single point at its lowest form is magnetic, which lowers it by 0.21 eV in r²SCAN, and it wasn't relaxed in that state. For the Si interstitial, at the interface: the final single point at its highest point along [100] is magnetic, which lowers it by 0.16 eV in r²SCAN, and it wasn't relaxed in that state. For the Si interstitial, in the perfect crystal: its lowest form has an atom on another element's site, and might come apart. r²SCAN gives CoSi moments here that are probably that functional's error, and which have moved its values at such interfaces by up to about 30%. So the other methods are the better guide.", "r²SCAN": -3.14, "PBEsol": -3.36, "RPBE": -3.03}, {"member": "the Co interstitial", "note": "At the interface its lowest form is Co on Si and what that has displaced, which in r²SCAN is 0.25 eV under the lowest listed one with no antisite. For the Co interstitial, at the interface: its lowest form has an atom on another element's site, and might come apart. For the Co interstitial, at the interface: in r²SCAN, the cell without the defect is magnetic, which may be an artefact. For the Co interstitial, at the interface: the final single point at its lowest form is magnetic, which lowers it by 0.36 eV in r²SCAN, and it wasn't relaxed in that state. For the Co interstitial, at the interface: the final single point at its highest point along [100] is magnetic, which lowers it by 0.30 eV in r²SCAN, and it wasn't relaxed in that state. For the Co interstitial, in the perfect crystal: the final single point at its lowest form is magnetic, which lowers it by 0.38 eV in r²SCAN, 0.07 eV in PBEsol and 0.11 eV in RPBE, and it wasn't relaxed in that state. For the Co interstitial, in the perfect crystal: the final single point at its highest point in any direction is magnetic, which lowers it by 0.29 eV in r²SCAN and 0.08 eV in RPBE, and it wasn't relaxed in that state. r²SCAN gives CoSi moments here that are probably that functional's error, and which have moved its values at such interfaces by up to about 30%. So the other methods are the better guide. In the perfect crystal's larger cell, r²SCAN's final single point has forces of up to 0.58 eV/Å, so that form may lie somewhat lower.", "r²SCAN": -2.57, "PBEsol": -2.69, "RPBE": -2.46}], "agreement": {"margin": 0.05, "all methods": {"on_each_member's_sign": {"agree": 6, "disagree": 0}, "on_each_pair's_order": {"agree": 12, "disagree": 1, "too_close_to_tell": 2}}, "PBEsol against r²SCAN": {"on_each_member's_sign": {"agree": 6, "disagree": 0}, "on_each_pair's_order": {"agree": 12, "disagree": 1, "too_close_to_tell": 2}, "mean_difference": -0.035, "mean_absolute_difference_as_percent_of_the_mean_size": 3.7, "mean_absolute_difference_in_changes_between_members_as_percent_of_their_mean_size": 19.9}, "RPBE against r²SCAN": {"on_each_member's_sign": {"agree": 6, "disagree": 0}, "on_each_pair's_order": {"agree": 14, "disagree": 1}, "mean_difference": 0.18, "mean_absolute_difference_as_percent_of_the_mean_size": 6.6, "mean_absolute_difference_in_changes_between_members_as_percent_of_their_mean_size": 13.4}}}]}